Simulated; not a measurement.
{"formula": "Rh2Be7", "space_group": "Cmcm", "property": "orbital make-up of the electronic states", "method": {"name": "r²SCAN, with Löwdin's projections of the states", "program": "our DFT code", "known_error": "In our tests on 61 crystals, our DFT code and VASP agreed within 0.05 eV on a centre and 1 point on a share nine times in ten, but another choice of orbitals often changes a share by 10 to 60% of itself, and typically moves a centre by 0.1 eV, or by 0.3 for an early metal's d and 0.7 for a metal's p."}, "notes": ["Our DFT code projects the states on free atoms' orbitals, made orthogonal by Löwdin's method, and our own script averages over energy, so counts and shares are approximate.", "A shell's centre is the mean energy of the middle 80% of its filled states, over all its element's atoms, and its marks are the means around their 10% and 90% points. Its count includes its share of the bonds, so a formally empty shell has one too.", "Energies are from the Fermi level, and states are counted down to −12 eV. A shell may have gaps between its marks, so its centre is a mean and needn't be a level. Weight in a distant band can pull a mark far out, and the centre too.", "Densities of states are of both spins, and are converged to about 5%, except beside narrow peaks and in dips. Those at the Fermi level are averaged over about 0.1 eV, so beside a steep edge they take in its tail."], "caution": "Some of these results are doubtful; see the notes after them.", "structure": {"cell": {"a": 7.181, "b": 4.199, "c": 10.599}, "sites": [["Rh", "8f", 0, 0.1719, 0.1176], ["Be", "4c", 0, 0.6774, 0.25], ["Be", "8g", 0.2445, 0.4181, 0.25], ["Be", "16h", 0.1589, 0.3208, 0.5766]], "relaxed_in": "r²SCAN", "starting_structure": "a guess, made by putting other elements into another crystal's structure, and relaxing or resizing it with learned potentials"}, "values": {"filled_shells": {"Rh 4d": {"electrons_per_atom": 8.2, "centre_eV": -3.18, "lower_mark_eV": -5.4, "upper_mark_eV": -1.2}}, "states_at_the_fermi_level_per_eV_per_atom": 0.31, "mean_states_per_eV_per_atom_in_ranges_from_the_fermi_level": {"−1.5 to 0 eV": 0.34, "−0.3 to 0 eV": 0.28, "0 to 0.3 eV": 0.28, "0 to 1.5 eV": 0.21}, "shares_at_the_fermi_level_percent": {"Rh 4d": 39, "the rest": 61}, "states_at_the_fermi_level_per_eV_per_atom_of_its_element": {"Rh 4d": 0.55}}, "ground_state": {"method": "r²SCAN", "program": "our DFT code", "energy_above_hull_meV_per_atom": 0, "magnetic_order": "none"}, "notes_on_the_results": {"notes": ["Within 1.5 eV of the Fermi level the density of states, per eV and atom and averaged over about 0.1 eV, is highest (0.42) at −1.25 eV. Within 1.5 eV of the Fermi level it is lowest (0.12) at +0.75 eV.", "The rest of the states lies in shells that aren't named, such as most elements' outer s, or in no orbital, as between the atoms. At the Fermi level it is so large that the named shells are a poor description. Most metals' empty p shells aren't projected on, so their neighbours' counts and shares take in part of that weight."]}, "run_times": {"this_property": ["Our DFT code, r²SCAN single point with density of states (18 atoms, 400 k-points, 2,268-point k-mesh for the density of states): 36 s on 16 vCPUs (Intel Xeon)."]}}